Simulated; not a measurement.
{"formula": "Ti4Mn3Ru", "space_group": "P4/mmm", "property": "magnetic ordering temperature, exchange couplings and magnons", "method": {"name": "r²SCAN linear response, with a classical Monte Carlo", "program": "The DFT code and UppASD 6.0.2"}, "notes": ["The spins are turned slightly, with all the electrons free to relax, and the energy is mapped on E = −Σ J e·e over pairs of unit vectors, so a positive J favours parallel spins.", "The Curie–Weiss temperature is much rougher than an ordering temperature, and can have the wrong sign where couplings compete.", "A coupling's neighbours are the number of such pairs that an atom of its first site has, on average.", "An element's sites are numbered as they come in the structure.", "The remaining notes are on the crystal's structure and ground state.", "r²SCAN can give a metal moments that are too large, or that the real one lacks, and can choose the wrong order."], "caution": "Some of these results are doubtful; see the notes after them.", "values": {"curie_temperature_K": 793, "mean_field_temperature_K": 1040, "curie_weiss_temperature_K": 1010, "model_keeps_the_order": true, "magnon_bandwidth_meV": 581, "mean_spins_with_what_they_induce_μB": {"Mn1": 1.53, "Mn2": 1.43}, "chief_couplings": [{"pair": "Mn1–Mn2", "distance_Å": 3.0, "neighbours": 2, "J_meV": 30.2}, {"pair": "Mn1–Mn2", "distance_Å": 4.27, "neighbours": 8, "J_meV": 4.5}, {"pair": "Mn1–Mn2", "distance_Å": 5.24, "neighbours": 8, "J_meV": 5.8}, {"pair": "Mn1–Mn2", "distance_Å": 9.6, "neighbours": 16, "J_meV": 0.4}, {"pair": "Mn1–Mn1", "distance_Å": 3.04, "neighbours": 4, "J_meV": 34.9}, {"pair": "Mn1–Mn1", "distance_Å": 6.08, "neighbours": 4, "J_meV": 10.0}, {"pair": "Mn2–Mn2", "distance_Å": 3.04, "neighbours": 4, "J_meV": 27.1}, {"pair": "Mn2–Mn2", "distance_Å": 4.3, "neighbours": 4, "J_meV": 6.7}]}, "structure": {"cell": {"a": 3.038, "c": 12.112}, "sites": [["Ti", "2g", 0, 0, 0.1303], ["Ti", "2g", 0, 0, 0.3731], ["Mn", "1c", 0.5, 0.5, 0], ["Mn", "2h", 0.5, 0.5, 0.248], ["Ru", "1d", 0.5, 0.5, 0.5]], "relaxed_in": "r²SCAN", "starting_structure": "a guess, made by putting other elements into another crystal's structure, and relaxing or resizing it with learned potentials"}, "ground_state": {"method": "r²SCAN", "program": "dft", "energy_above_hull_meV_per_atom": 0, "magnetic_order": "ferrimagnetic"}, "notes_on_the_results": {"notes": ["In this calculation it is a metal. The moments on Ti1 (0.93 μB) and Ti2 (0.48 μB) count as induced, and not as spins. Induced moments are by Hirshfeld's partitioning. The spins of Mn2 are given the atoms' own moments, by Hirshfeld's partitioning, since the DFT code's figure for the moment that turns with each is much smaller, or of the other sign. The magnons depend on that choice, and are rough.", "All of one atom's couplings add up to: Mn1 +328, Mn2 +223 meV. The model fades them out between 12 and 24 Å, and each sum is of the faded ones, though the chief couplings are given whole.", "In the model this order is stable against every small turn, so no spiral, canting or other order lies lower.", "The magnons are from linear spin-wave theory without anisotropy, and the stiffness D of ħω = Dq² is 1230 meV Å², the geometric mean of three principal values that run from 930 to 1400. That is an exchange stiffness A of 11 pJ/m. The stiffness is for the crystal's own net moment, which is 0.59 times the sum of the model's spins. But the long waves depend too much on distant couplings for that to be given as a value. The higher magnons would be broadened by the electrons' spin flips.", "The response is on a k-mesh of 784 points, with a smearing of 0.1 eV.", "A metal's distant couplings converge slowly. In our test on 142 metals of up to 16 atoms, by the force theorem, a k-mesh 1.5 times as fine, with the couplings faded out by 36 Å, changed the mean-field temperature by a median 1%. It changed those stiffnesses and magnon speeds that we would give as values by a median 3%, and one in ten by over 14%, and it reversed the order's stability against small turns in 9 of the metals."]}, "run_times": {"this_property": ["r²SCAN single point (8 atoms, 243 k-points, spin-polarised, light settings): 13 s on 4 vCPUs (AMD EPYC).", "r²SCAN single point with exchange couplings (8 atoms, 784 k-points, spin-polarised): 11 min on 8 vCPUs (Intel Xeon).", "UppASD, classical Heisenberg Monte Carlo temperature scan with the model's ground state and spin waves (3 spins and 2,343 couplings per cell, supercells of some thousands of spins): 6.0 min on 4 vCPUs (AMD EPYC).", "Together these used 1.8 vCPU-hours."]}}